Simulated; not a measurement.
{"material": "I4/mmm Sr₃Ti₂O₇(001) on P6₃/mmc Al₅C₃N(0001)", "family": "junctions of semiconductors and insulators", "design": {"substrate": "Al5C3N", "film": "Sr3Ti2O7", "fit": 1}, "method": "One abrupt interface between two stoichiometric slabs in vacuum, at 0 K, with the film strained to the substrate. Indices are on the axes of each space group's standard setting. Each crystal was relaxed beforehand in r²SCAN+rVV10 in VASP. The learned potential PET-MAD ranked its faces and endings, and with D3 chose the arrangement, and but for magnetic metals and some other magnets set the film's thinning and inner displacements and each slab's far face, which DFT holds as they are. r²SCAN+rVV10 in our DFT code (PAW, 480 eV, dipole correction) relaxed up to 6 Å on each side of the interface, and the same atoms of each slab alone, for up to three pairs of endings. The values are those of the pair with the highest work of separation less the cost of its two cuts, which is the potential's less what the bare slabs gain in DFT. Band edges are those of the unstrained bulk crystals in HSE06, plus any spin–orbit shift from r²SCAN in VASP, lined up by the atoms' potentials in each slab's middle, and followed to the interface along any field there.", "check_against_measurements": {"summary": "The valence offsets were compared with published measurements on 103 pairs, whatever face was measured, and the conduction offsets on 40, many of them derived from measured gaps. They were 0.91 and 0.93 eV off (root mean square). Half of the valence offsets were within 0.38 eV, but 19 missed by over 1 eV, and the worst by 3.9 eV. Sorted afterwards, those with a face that is said to be made neutral by a partly filled plane, or with a warning of a field, did no better than predicting no change, and those with a gap of over 6 eV were about 1.2 eV off. The work and the dipole are unchecked. About a fifth of the library was added after this comparison: most of its magnets, ordered alloys and semimetals, every crystal of over 24 atoms, and those with Pr, Nd or a noble gas.", "properties": {"valence offset": {"bar": "missed, with a mean error in a change of 0.92 eV, against a bar of 0.35 and 1.76 for predicting no change", "least_change_taken_as_resolved": "0.95 eV"}, "conduction offset": {"bar": "missed, with a mean error in a change of 0.70 eV, against a bar of 0.35 and 1.42 for predicting no change", "least_change_taken_as_resolved": "0.95 eV"}}}, "known_limit": "Our DFT code often warns that a k-mesh, which is shifted off Γ, lacks the crystal's symmetry. For 107 bulk crystals with that warning, the HSE06 gaps were within 0.1 eV of VASP's. Its effect on the slabs is untested.", "warnings": ["Nothing tests how far the two crystals would react in time, or whether this interface could be grown. Other faces, endings or oxygen contents can give very different values."], "caution": "Some of these results are doubtful; see the notes after them.", "substrate": {"formula": "Al5C3N", "space_group": "P6_3/mmc", "lattice_lengths_A": [3.322, 3.322, 20.757], "face": "(0001)", "cells_in_the_ending": 1, "outer_planes_before_relaxing": "AlC, Al at 2.2 Å", "on_the_relaxed_bare_face": "each element's outermost atom lies at a depth of 0.0 Å for Al, 0.2 Å for C and 8.4 Å for N", "hse06_gap_eV": 2.3, "r2scan_rvv10_gap_without_spin_orbit_coupling_eV": 1.8, "spin_orbit_coupling_included": false, "bare_ionisation_energy_eV": 4.83, "bare_electron_affinity_eV": 2.53}, "film": {"formula": "Sr3Ti2O7", "space_group": "I4/mmm", "lattice_lengths_A": [3.896, 3.896, 20.329], "face": "(001)", "cells_in_the_ending": 1, "outer_planes_before_relaxing": "SrO, TiO₂ at 2.0 Å", "on_the_relaxed_bare_face": "each element's outermost atom lies at a depth of 0.0 Å for O, 0.2 Å for Sr and 1.9 Å for Ti", "note": "The lattice lengths are the unstrained crystal's, and the bare levels the strained film's.", "hse06_gap_eV": 3.45, "r2scan_rvv10_gap_without_spin_orbit_coupling_eV": 2.35, "spin_orbit_coupling_included": true, "bare_ionisation_energy_eV": 4.84, "bare_electron_affinity_eV": 1.39}, "fit": "3 cells of Sr₃Ti₂O₇(001) on 5 of Al₅C₃N(0001), with [1-10] along [1-100], in 47.8 Å² and 162 atoms; the film is strained by +4.4% and +0.5% in the plane and −1.3% along its normal", "values": {"valence_offset_eV": -2.36, "conduction_offset_eV": -1.21, "work_of_separation_J_per_m2": 1.17, "shortest_distance_across_A": 1.91, "interface_dipole_eV": -2.34, "alignment": "staggered (type II), with the lower conduction edge in Sr₃Ti₂O₇ and the higher valence edge in Al₅C₃N"}, "standard_errors": {"work_of_separation_J_per_m2": 0.03, "valence_offset_eV": 0.16, "conduction_offset_eV": 0.16, "interface_dipole_eV": 0.38, "shortest_distance_across_A": 0.02}, "definitions": {"valence_offset_eV": "The film's valence edge less the substrate's.", "conduction_offset_eV": "The film's conduction edge less the substrate's.", "work_of_separation_J_per_m2": "The energy to part the interface into two relaxed slabs, with the film still strained.", "shortest_distance_across_A": "The shortest distance between an atom of the substrate and one of the film.", "interface_dipole_eV": "How far joining raises the film's levels against the substrate's, from where a common vacuum level puts them.", "standard_errors": "Rough allowances for tied endings, a field in a slab, charge in r²SCAN's bands or a semimetal's gap on the k-mesh. They aren't statistical, and leave out the method's own error."}, "search": ["the learned potential PET-MAD, with D3's dispersion, relaxed 32 placings of 2 pairs of endings, and has a work of separation of 1.23 J/m² for this one", "Al₅C₃N ends, before relaxing and in one cell of its face, in AlC, Al at 2.2 Å", "Sr₃Ti₂O₇ ends, before relaxing and in one cell of its face, in SrO, TiO₂ at 2.0 Å"], "other_endings": ["in the same DFT with Al₅C₃N ending in AlN, AlC at 2.1 Å, which ranks 0.06 J/m² behind: valence offset −2.68 eV, conduction offset −1.53 eV, dipole −3.11 eV and work of separation 1.11 J/m², with a bare ionisation energy of 5.27 eV for Al₅C₃N and O–Al nearest across (its joined cell's furthest atom, of Al, moved 0.62 Å; less sure, for a field in a slab and charge in r²SCAN's own bands)", "another pair of endings ties with the first, in this ranking or in the potential's alone, so its values could have come first"], "bonding": "shortest distance across 1.91 Å (O–Al, the film's atom first); contacts within 1.17 times their covalent radii and 0.7 Å of both atoms' shortest: O–Al 6.3 per nm² at 1.91–1.97 Å, Sr–C 6.3 per nm² at 2.72–2.86 Å, Sr–Al 4.2 per nm² at 2.95–2.96 Å", "structure": {"cell_A": [[0.0, 5.754, 0.0], [-8.306, -2.877, 0.0], [0.0, 0.0, 51.84]], "symbols": "Al N Al C Al C Al C Al Al N Al C Al C Al C Al Al N Al C Al C Al C Al Al N Al C Al C Al C Al Al N Al C Al C Al C Al Al N Al C Al C Al C Al Al N Al C Al C Al C Al Al N Al C Al C Al C Al Al N Al C Al C Al C Al Al N Al C Al C Al C Al O Sr Ti O O Sr O O O Ti Sr O O Sr Ti O O Sr O O O Ti Sr O O Sr Ti O O Sr O O O Ti Sr O O Sr Ti O O Sr O O O Ti Sr O O Sr Ti O O Sr O O O Ti Sr O O Sr Ti O O Sr O O O Ti Sr O", "substrate_atoms": 90, "positions_from_the_learned_potential_A": [[-4.98, 0.96, 6.69], [-6.64, -0.0, 6.55], [-6.64, -0.0, 8.58], [-4.98, 0.96, 8.9], [-4.98, 0.96, 10.81], [-6.64, -0.0, 11.8], [-6.64, 1.92, 12.79], [-6.64, 1.92, 14.71], [-6.64, -0.0, 15.0], [-6.64, 1.92, 16.99], [-6.64, -0.0, 16.99], [-6.64, -0.0, 18.98], [-6.64, 1.92, 19.27], [-6.64, 1.98, 21.18], [-6.65, 0.01, 22.2], [-5.11, 1.03, 23.21], [-4.98, 0.94, 25.14], [-6.65, -0.03, 25.7], [-1.66, 0.96, 6.69], [-3.32, -0.0, 6.55], [-3.32, -0.0, 8.58], [-1.66, 0.96, 8.9], [-1.66, 0.96, 10.81], [-3.32, -0.0, 11.8], [-3.32, 1.92, 12.79], [-3.32, 1.92, 14.71], [-3.32, -0.0, 15.0], [-3.32, 1.92, 16.99], [-3.32, -0.0, 16.99], [-3.32, -0.0, 18.98], [-3.32, 1.92, 19.27], [-3.34, 1.86, 21.18], [-3.34, -0.01, 22.17], [-1.57, 0.92, 23.04], [-1.68, 1.0, 24.93], [-3.3, 0.02, 24.87], [-3.32, 3.83, 6.69], [-4.98, 2.87, 6.55], [-4.98, 2.87, 8.58], [-3.32, 3.83, 8.9], [-3.32, 3.84, 10.81], [-4.98, 2.88, 11.8], [-4.98, -0.96, 12.79], [-4.98, -0.96, 14.71], [-4.98, 2.88, 15.0], [-4.98, -0.96, 16.99], [-4.98, 2.88, 16.99], [-4.98, 2.88, 18.98], [-4.98, -0.96, 19.27], [-5.04, -0.93, 21.19], [-5.03, 2.88, 22.15], [-3.41, 3.8, 23.04], [-3.31, 3.88, 24.93], [-4.79, 2.86, 25.63], [-6.64, -1.92, 6.69], [-8.3, 2.87, 6.55], [-8.3, 2.87, 8.58], [-6.64, -1.92, 8.9], [-6.64, -1.92, 10.81], [0.0, 0.0, 11.8], [-0.0, 1.92, 12.79], [-0.0, 1.92, 14.71], [0.0, 0.0, 15.0], [-0.0, 1.92, 16.99], [0.0, 0.0, 16.99], [0.0, 0.0, 18.98], [-0.0, 1.92, 19.27], [-8.25, -0.93, 21.19], [-8.26, 2.88, 22.15], [-6.64, -1.93, 23.36], [-6.65, -2.0, 25.32], [-0.2, -0.02, 25.62], [-8.3, 0.96, 6.69], [-1.66, 2.87, 6.55], [-1.66, 2.87, 8.58], [-8.3, 0.96, 8.9], [-8.31, 0.96, 10.81], [-1.66, 2.88, 11.8], [-1.66, 4.8, 12.79], [-1.66, 4.8, 14.71], [-1.66, 2.88, 15.0], [-1.66, 4.8, 16.99], [-1.66, 2.88, 16.99], [-1.66, 2.88, 18.98], [-1.66, 4.8, 19.27], [-1.64, 4.74, 21.18], [-1.65, 2.87, 22.17], [-8.18, 1.03, 23.21], [-0.01, 3.81, 25.14], [-1.68, 2.9, 24.86], [-3.89, 0.03, 45.29], [-3.86, 2.93, 45.06], [-3.85, 0.05, 43.42], [-5.26, -1.4, 43.37], [-2.49, 4.36, 43.38], [-3.87, 2.92, 41.42], [-3.88, 0.04, 41.43], [-2.49, 1.48, 39.52], [-5.26, 1.48, 39.52], [-3.88, 0.04, 39.48], [-3.88, 2.92, 37.77], [-3.88, 0.04, 37.56], [-3.88, 2.92, 35.3], [-3.88, 0.04, 35.09], [-3.88, 2.92, 33.38], [-2.49, 4.36, 33.34], [-5.26, -1.4, 33.34], [-3.87, 0.1, 31.43], [-3.79, 2.9, 31.37], [-5.27, 1.45, 29.61], [-2.49, 1.46, 29.31], [-3.88, 3.02, 29.43], [-4.02, 0.15, 27.72], [-4.24, 2.84, 27.51], [-1.12, 2.91, 45.29], [-1.09, 0.05, 45.06], [-1.08, 2.93, 43.42], [-2.49, 1.47, 43.37], [-8.03, -1.39, 43.38], [-1.1, 0.05, 41.42], [-1.11, 2.92, 41.43], [-8.03, 1.48, 39.52], [-2.5, 4.36, 39.52], [-1.11, 2.92, 39.48], [-1.11, 0.04, 37.77], [-1.11, 2.92, 37.56], [-1.11, 0.04, 35.3], [-1.11, 2.92, 35.09], [-1.11, 0.04, 33.38], [-8.03, -1.4, 33.34], [-2.5, 1.48, 33.34], [-1.12, 2.98, 31.43], [-1.2, 0.02, 31.37], [-2.5, 4.34, 29.3], [-8.02, 1.45, 29.61], [-1.12, 0.15, 29.43], [-0.97, 3.02, 27.72], [-0.75, -0.04, 27.51], [-6.66, 2.91, 45.29], [-6.63, 0.05, 45.06], [-6.62, 2.93, 43.42], [-8.03, 1.47, 43.37], [-5.26, 1.48, 43.38], [-6.64, 0.05, 41.42], [-6.65, 2.92, 41.43], [-5.26, -1.4, 39.52], [-8.03, -1.4, 39.52], [-6.65, 2.92, 39.48], [-6.65, 0.04, 37.77], [-6.65, 2.92, 37.56], [-6.65, 0.04, 35.3], [-6.65, 2.92, 35.09], [-6.65, 0.04, 33.38], [-5.26, 1.48, 33.34], [-8.03, 1.48, 33.34], [-6.65, 2.99, 31.47], [-6.65, -0.01, 31.46], [-8.06, -1.38, 29.58], [-5.23, -1.38, 29.58], [-6.65, 0.15, 29.56], [-6.65, 3.02, 27.97], [-6.65, 0.05, 27.6]], "relaxed_positions_A": [[-4.98, 0.96, 6.69], [-6.64, -0.0, 6.55], [-6.64, -0.0, 8.58], [-4.98, 0.96, 8.9], [-4.98, 0.96, 10.81], [-6.64, 0.0, 11.8], [-6.64, 1.92, 12.79], [-6.64, 1.92, 14.71], [-6.64, 0.0, 15.0], [-6.64, 1.92, 16.99], [-6.64, 0.0, 16.99], [-6.64, 0.0, 18.98], [-6.64, 1.92, 19.27], [-6.65, 1.99, 21.17], [-6.65, 0.0, 22.21], [-5.11, 1.02, 23.22], [-4.97, 0.93, 25.15], [-6.64, -0.02, 25.72], [-1.66, 0.96, 6.69], [-3.32, -0.0, 6.55], [-3.32, -0.0, 8.58], [-1.66, 0.96, 8.9], [-1.66, 0.96, 10.81], [-3.32, 0.0, 11.8], [-3.32, 1.92, 12.79], [-3.32, 1.92, 14.71], [-3.32, 0.0, 15.0], [-3.32, 1.92, 16.99], [-3.32, 0.0, 16.99], [-3.32, 0.0, 18.98], [-3.32, 1.92, 19.27], [-3.35, 1.86, 21.18], [-3.34, -0.01, 22.17], [-1.57, 0.92, 23.05], [-1.68, 0.99, 24.94], [-3.3, 0.01, 24.87], [-3.32, 3.83, 6.69], [-4.98, 2.87, 6.55], [-4.98, 2.87, 8.58], [-3.32, 3.83, 8.9], [-3.32, 3.84, 10.81], [-4.98, 2.88, 11.8], [-4.98, -0.96, 12.79], [-4.98, -0.96, 14.71], [-4.98, 2.88, 15.0], [-4.98, -0.96, 16.99], [-4.98, 2.88, 16.99], [-4.98, 2.88, 18.98], [-4.98, -0.96, 19.27], [-5.04, -0.93, 21.19], [-5.03, 2.87, 22.16], [-3.41, 3.79, 23.05], [-3.31, 3.86, 24.94], [-4.79, 2.85, 25.64], [-6.64, -1.92, 6.69], [-8.3, 2.87, 6.55], [-8.3, 2.87, 8.58], [-6.64, -1.92, 8.9], [-6.64, -1.92, 10.81], [0.0, 0.0, 11.8], [0.0, 1.92, 12.79], [0.0, 1.92, 14.71], [0.0, 0.0, 15.0], [0.0, 1.92, 16.99], [0.0, 0.0, 16.99], [0.0, 0.0, 18.98], [0.0, 1.92, 19.27], [-8.25, -0.93, 21.19], [-8.26, 2.87, 22.16], [-6.65, -1.93, 23.38], [-6.65, -2.01, 25.36], [-0.19, -0.03, 25.64], [-8.3, 0.96, 6.69], [-1.66, 2.87, 6.55], [-1.66, 2.87, 8.58], [-8.3, 0.96, 8.9], [-8.31, 0.96, 10.81], [-1.66, 2.88, 11.8], [-1.66, 4.8, 12.79], [-1.66, 4.8, 14.71], [-1.66, 2.88, 15.0], [-1.66, 4.8, 16.99], [-1.66, 2.88, 16.99], [-1.66, 2.88, 18.98], [-1.66, 4.8, 19.27], [-1.64, 4.74, 21.18], [-1.65, 2.86, 22.17], [-8.18, 1.02, 23.22], [-0.01, 3.8, 25.15], [-1.68, 2.88, 24.87], [-3.89, 0.05, 45.3], [-3.86, 2.94, 45.07], [-3.85, 0.06, 43.43], [-5.26, -1.39, 43.38], [-2.49, 4.37, 43.38], [-3.87, 2.93, 41.42], [-3.88, 0.05, 41.44], [-2.49, 1.49, 39.53], [-5.26, 1.49, 39.53], [-3.88, 0.05, 39.49], [-3.88, 2.93, 37.78], [-3.88, 0.05, 37.57], [-3.88, 2.93, 35.31], [-3.88, 0.05, 35.1], [-3.88, 2.93, 33.39], [-2.49, 4.37, 33.35], [-5.26, -1.39, 33.35], [-3.87, 0.11, 31.44], [-3.79, 2.91, 31.39], [-5.27, 1.46, 29.63], [-2.48, 1.47, 29.33], [-3.88, 3.04, 29.44], [-4.01, 0.17, 27.74], [-4.23, 2.84, 27.54], [-1.12, 2.92, 45.3], [-1.09, 0.06, 45.07], [-1.08, 2.94, 43.43], [-2.49, 1.48, 43.38], [-8.03, -1.38, 43.38], [-1.1, 0.06, 41.42], [-1.11, 2.93, 41.44], [-8.03, 1.49, 39.53], [-2.49, 4.37, 39.53], [-1.11, 2.93, 39.49], [-1.11, 0.06, 37.78], [-1.11, 2.93, 37.57], [-1.11, 0.05, 35.31], [-1.11, 2.93, 35.1], [-1.11, 0.05, 33.39], [-8.03, -1.39, 33.35], [-2.49, 1.49, 33.35], [-1.12, 2.98, 31.44], [-1.19, 0.04, 31.39], [-2.5, 4.35, 29.33], [-8.02, 1.46, 29.63], [-1.11, 0.16, 29.44], [-0.98, 3.05, 27.74], [-0.75, -0.04, 27.54], [-6.66, 2.92, 45.3], [-6.63, 0.06, 45.07], [-6.62, 2.94, 43.43], [-8.03, 1.48, 43.38], [-5.26, 1.5, 43.38], [-6.64, 0.06, 41.42], [-6.65, 2.93, 41.44], [-5.26, -1.39, 39.53], [-8.03, -1.39, 39.53], [-6.64, 2.93, 39.49], [-6.65, 0.06, 37.78], [-6.65, 2.93, 37.57], [-6.65, 0.05, 35.31], [-6.64, 2.93, 35.1], [-6.64, 0.05, 33.39], [-5.26, 1.49, 33.35], [-8.03, 1.49, 33.35], [-6.65, 3.0, 31.48], [-6.65, -0.0, 31.47], [-8.06, -1.37, 29.59], [-5.23, -1.38, 29.59], [-6.65, 0.17, 29.57], [-6.65, 3.03, 27.98], [-6.65, 0.07, 27.62]], "largest_force_eV_per_A": 0.045}, "notes_on_the_results": {"warnings": ["The slab of Sr₃Ti₂O₇ carries a field, by which its levels are put 0.19 eV lower at the interface than in its middle. The values are less sure for that.", "The joined cell has next to no gap in r²SCAN, so the offsets depend on how the states there are filled."]}, "run_times": ["structure search with the learned potential PET-MAD and D3 (162 atoms): 302 s on 16 vCPUs (Intel Xeon).", "r²SCAN+rVV10 potentials and edges of a bulk crystal in our DFT code, 2 runs (12 to 18 atoms): 9 to 10 s each on 16 vCPUs (AMD EPYC).", "HSE06 band edges of a bulk crystal in our DFT code, 2 runs (12 to 18 atoms): 8 to 14 s each on 16 vCPUs (AMD EPYC).", "r²SCAN+rVV10 relaxation of a slab in our DFT code, 5 runs (72 to 162 atoms): 36 to 275 s each on 16 vCPUs (AMD EPYC, Intel Xeon).", "r²SCAN+rVV10 single point of a slab in our DFT code, 5 runs (72 to 162 atoms): 37 to 256 s each on 16 vCPUs (AMD EPYC, Intel Xeon)."]}